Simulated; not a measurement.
{"formula": "Cs3V5O14", "space_group": "P31m", "property": "Bader charges", "method": {"name": "r²SCAN, with Bader's analysis of the density", "program": "our DFT code", "known_error": "In our tests on over 100 crystals, our DFT code's and VASP's mean charges of an element differed by 0.01 e in the median, and by about 0.3 e at most, in perchlorates, where our DFT code's match a calculation with all the electrons."}, "notes": ["Sites are numbered by element in the order of the structure's list, and are given only where an element's atoms differ by 0.05 e or more.", "A Bader charge is not an oxidation state: in a salt it's usually smaller, and in an alloy it also counts how the atoms share the space.", "Our own script averages the atoms' charges, and gives any maximum of the density on a bond between two like atoms of a non-metal or metalloid to those atoms.", "The remaining notes are on the crystal's structure and ground state.", "In our tests on thirteen oxides of pentavalent V, the gap in r²SCAN was from 13% narrower than the measured one to 30% wider, and more often wider."], "structure": {"cell": {"a": 8.666, "c": 5.889}, "sites": [["Cs", "3c", 0.3817, 0, 0], ["V", "2b", "1/3", "2/3", 0.4797], ["V", "3c", 0.7695, 0, 0.4974], ["O", "2b", "1/3", "2/3", 0.7556], ["O", "3c", 0.1667, 0, 0.4442], ["O", "3c", 0.7436, 0, 0.7663], ["O", "6d", 0.1691, 0.7087, 0.3783]], "relaxed_in": "r²SCAN", "starting_structure": "a guess, made by putting other elements into another crystal's structure, and relaxing or resizing it with learned potentials"}, "values": {"mean_charges_e": {"Cs": 0.91, "V": 2.29, "O": -1.01}, "charges_of_unlike_sites_e": {"V1": 2.25, "V2": 2.31, "O1": -0.96, "O2": -1.04, "O3": -0.84, "O4": -1.1}, "mean_basin_volumes_Å3": {"Cs": 34.9, "V": 7.5, "O": 16.8}}, "ground_state": {"method": "r²SCAN", "program": "our DFT code", "energy_above_hull_meV_per_atom": 0, "magnetic_order": "none"}, "run_times": {"this_property": ["Our DFT code, r²SCAN single point with Bader charges (22 atoms, 175 k-points): 11 s on 16 vCPUs (AMD EPYC)."]}}